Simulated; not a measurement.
{"film": "amorphous In–Ga oxide (In:Ga = 1:1)", "defect": "one H in an oxygen vacancy", "series": "Single H atoms in oxygen vacancies in amorphous In–Ga oxide (In:Ga = 1:1), from site to site", "method": "Plane-wave PAW DFT in our DFT code, at the one k-point (¼, ¼, ¼) and at the film's own fixed lattice. r²SCAN found the structures, with the middle of a smooth cutoff at 330 eV in the searches and then at 540 eV. HSE06, DD-PBE0 and HISS are single points at those structures, at 510 eV. DD-PBE0 has 1/ε∞ = 0.275 of exact exchange, by the film's calculated ε∞, and HISS is a double range-separated hybrid. An even number of electrons was relaxed without spin, and then tested for a lower magnetic state in r²SCAN, but in the hybrids only at saddles with a narrow gap. \"HSE06, relaxed\" is no single point, but has each structure converged again in HSE06. At each charge DFT relaxed starting structures about the site, and for a full shell that stayed there a learned potential proposed more. The lowest form at the site was taken, which needn't be the lowest in the cell. Where hops were searched, it then settled, step by step, into any lower minimum that it reaches with its electrons kept, either over less than 0.2 eV or, if that minimum is no hop away, by a way no higher than its lowest hop. Values are for the settled form unless they say otherwise. Only forms with the H on metal were searched, and a hydroxyl beside trapped electrons may lie lower. Further electrons count as the defect's if a metal within 4.2 Å of the H has a good share of them, so their trap may be a new bond beside it. Some starts at −1 moved metals or an O by 1 to 3 Å to make room for one, and how fast such a form arises is unknown. The learned potential followed up only the first round of those starts, and only where that gave a new or lower form. A hop moves an O or H by over 1.5 Å to another site, or changes what an H is bonded to. It keeps any trapped electrons at every minimum and saddle on its way, and in r²SCAN has a barrier back of at least 0.15 eV. Its barrier is r²SCAN's highest saddle over the start, with no zero-point energy or correction for images. Where it has several, those within 0.1 eV of that one were tested too, and some lower ones, as where its prefactor is large. Its rate adds the waiting time over any of them that lengthens the wait by a quarter or more in some method. An untested one may still be the slowest. A rate is along that one way, and counts no time in any minimum but the start. A hop's end may fall further. A single hop may be undone, so these aren't the activation energies of diffusion. Climbing-image nudged elastic bands (NEBs) ran towards the likeliest neighbouring minima. A saddle was sought at each hump, and any that converged was relaxed down both sides, until saddles, or NEBs with no hump, joined the two ends, or a few rounds had run. The lowest hops found are given, with each sort of end in turn. Rates are from harmonic transition-state theory with quantum modes and no thermal expansion, times Skodje and Truhlar's tunnelling factor for a parabolic barrier. A prefactor is one saddle's rate divided by exp(−barrier/kT), so it includes the zero-point energy, which the barrier leaves out. Every method's rate has r²SCAN's prefactor, in which any other mode within 15 cm⁻¹ of zero counts as 15. The modes are the whole cell's, at the lower cutoff. Structures and charges are r²SCAN's. In, Ga and Zn count as bonded to O within 2.65, 2.35 and 2.5 Å, and to H within 2.45, 2.2 and 2.25. A bond to O is broken or made if it passes that by 0.15 Å on both sides. Coordinates are in Å from the O, the vacant site, the H or the middle of two H.", "film's_making": "The film is modelled by 8 cubic, periodic and stoichiometric cells of 180 atoms, with no surface and no hydrogen of their own. A learned potential cooled each from a melt, at 10 K/ps from 1,900 to 700 K, at no pressure. r²SCAN relaxed the cells to zero pressure, though a cube keeps a shear stress of about 1 GPa, and aged them: it put a vacancy (neutral, and +2) or a proton at each O, or a hydride beside each metal atom, relaxed, undid that and relaxed again, and kept any form that was over 0.04 eV lower with no O–O or metal–metal bond. A wider search can still find lower ones. A sputtered or ALD film isn't made so, and its structure may differ.", "known_errors": "At 34 sites r²SCAN's search was repeated with twice the effort and another seed. Of their 50 lowest barriers, 37 stayed within 0.05 eV. The rest moved by a median of 24%, and three several-fold, mostly as the defect began in another form. At the full cutoff and with opposite finite differences, 12 hops' r²SCAN prefactors moved by 0.08 of a decade (root mean square; 20%), but the harmonic approximation itself wasn't tested. Converged again in cells eight times as large, in r²SCAN at the lower cutoff, 61 barriers moved by 0.10 eV (root mean square; 12% of their mean), and most where the defect rearranges the film widely. Nine more had saddles whose filled level lay over r²SCAN's conduction edge or within 0.3 eV of it, and at least four of those ionised. Even with their electrons kept at the defect, the nine fell by 25% on average (17% in HSE06 at those structures), and two by over 75%. At the same structures, 31 r²SCAN barriers differed in VASP by 0.05 eV (root mean square; 6%). Against the RPA at the same structures, 36 barriers of defects with H were on average 12% lower in r²SCAN, and 7 to 8% in HSE06 and DD-PBE0, while HISS's scattered by 12%. For 24 of bare vacancies, the root mean square difference was 5% in HSE06 and DD-PBE0, 10% in r²SCAN and 14% in HISS.", "lab_check": "We found no measured barrier or rate that is known to be this defect's, so these values are unchecked. Models of films' anneals and transistors' drift that were built on like calculations have missed their tests against measurements.", "cell": {"atoms": "In36 Ga36 O108", "side_Å": 13.23, "film's_density_g/cm³": 6.02}, "site": "cell 6, site 109 (InGa2), an O that was chosen at random, apart from its cell's others", "charges": [{"charge": "+1", "start": {"vacant_O_site_in_the_perfect_film": {"its_metals_(and_how_many_O_each_has)": "Ga at 1.83 Å (4 O), Ga at 1.85 Å (4 O), In at 2.21 Å (6 O)", "Bader_charge_e": -1.3, "electron's_potential_energy_over_the_mean_at_O_eV": -0.13}, "hydrogen_is": "H on metal", "hydrogen": [{"nearest_O_Å": 2.774, "its_metals": "Ga at 1.55 Å (3 O)", "Bader_charge_e": -0.37}]}, "search": "57 relaxations at neighbouring places, 42 NEBs and 51 saddles", "ionising": "It can give electrons to the conduction band, as it becomes a hydroxyl. In r²SCAN the lowest such way found has its top 1.70 eV over the start. That is only an upper bound, and has no rate, since the band lies well over its true edge at this k-point.", "hops": [{"hop": "H moves among the metals", "saddles_on_the_way": 2, "H_moves_Å": [3.14], "film's_change": {"furthest_move": "O by 1.96 Å", "move_over_0.5_Å": "3 O, 1 In and 1 Ga", "bonds_broken": "4 In–O", "bonds_made": "1 In–O and 2 Ga–O"}, "saddle": {"its_unstable_mode_moves_most": "H", "hydrogen": [{"nearest_O_Å": 2.4, "its_metals": "In at 1.83 Å (5 O)", "Bader_charge_e": -0.39}], "atoms_within_3.5_Å_of_the_moving_H_xyz": "H 0.00 0.00 0.00; In 0.27 0.96 -1.54; Ga -2.19 0.28 0.35; O -1.32 1.98 -0.31; O 0.95 -1.42 -2.09; O -1.44 -0.01 -2.41; O 0.40 -1.19 2.59; Ga 1.68 -2.33 -0.71; O 2.73 -1.31 0.41; O 0.80 1.74 2.46; O -2.17 0.75 2.12; In -0.26 2.96 1.23; O -2.83 -1.41 0.75; O 0.89 -3.16 0.73", "imaginary_wavenumber_cm⁻¹": 277}, "end": {"hydrogen_is": "H on metal", "hydrogen": [{"nearest_O_Å": 2.644, "its_metals": "In at 1.72 Å (5 O)", "Bader_charge_e": -0.32}]}, "end_over_the_start_eV": {"r²SCAN": 0.75, "HSE06": 0.75, "DD-PBE0": 0.77, "HISS": 0.9, "HSE06, relaxed": 0.74}, "barrier_eV": {"r²SCAN": 0.98, "HSE06": 1.05, "DD-PBE0": 1.09, "HISS": 1.31, "HSE06, relaxed": 1.04}, "barrier's_range_across_methods": {"eV": 0.33, "percent_of_their_mean": 30}, "zero-point_change_eV": -0.09, "rates": {"100 °C": {"prefactor_THz": 970.0, "log10_of_the_rate_per_second": {"r²SCAN": 1.7, "HSE06": 0.8, "DD-PBE0": 0.2, "HISS": -2.7, "HSE06, relaxed": 0.9}, "range_in_decades": 4.4, "H's_rate_over_D's": 1.6}, "250 °C": {"prefactor_THz": 610.0, "log10_of_the_rate_per_second": {"r²SCAN": 5.3, "HSE06": 4.7, "DD-PBE0": 4.3, "HISS": 2.2, "HSE06, relaxed": 4.7}, "range_in_decades": 3.1, "H's_rate_over_D's": 1.4}, "400 °C": {"prefactor_THz": 480.0, "log10_of_the_rate_per_second": {"r²SCAN": 7.3, "HSE06": 6.8, "DD-PBE0": 6.5, "HISS": 4.9, "HSE06, relaxed": 6.9}, "range_in_decades": 2.4, "H's_rate_over_D's": 1.3}}}, {"hop": "H moves among the metals", "saddles_on_the_way": 2, "H_moves_Å": [3.08], "film's_change": {"furthest_move": "O by 2.05 Å", "move_over_0.5_Å": "2 O", "bonds_broken": "3 In–O and 1 Ga–O", "bonds_made": "2 In–O and 1 Ga–O"}, "saddle": {"its_unstable_mode_moves_most": "H", "hydrogen": [{"nearest_O_Å": 2.457, "its_metals": "In at 2.06 Å (5 O), In at 2.13 Å (5 O)", "Bader_charge_e": -0.48}], "atoms_within_3.5_Å_of_the_moving_H_xyz": "H 0.00 0.00 0.00; In -0.76 -1.39 1.32; In 1.83 -0.56 -0.94; O 0.45 -2.41 -0.17; O 1.68 1.68 -0.95; O 0.05 0.03 2.60; O 0.67 -0.05 -2.66; In -2.12 1.76 -0.16; O -0.70 2.51 1.13; Ga 0.59 1.72 2.19; O -2.67 0.24 1.25; Ga 0.51 1.81 -2.31; O -1.23 2.29 -2.07; O -2.45 -2.26 0.17", "imaginary_wavenumber_cm⁻¹": 259}, "end": {"hydrogen_is": "H on metal", "hydrogen": [{"nearest_O_Å": 2.566, "its_metals": "In at 1.86 Å (5 O), In at 2.24 Å (5 O)", "Bader_charge_e": -0.47}]}, "end_over_the_start_eV": {"r²SCAN": 0.72, "HSE06": 0.77, "DD-PBE0": 0.79, "HISS": 0.93, "HSE06, relaxed": 0.75}, "barrier_eV": {"r²SCAN": 1.22, "HSE06": 1.26, "DD-PBE0": 1.28, "HISS": 1.46, "HSE06, relaxed": 1.25}, "barrier's_range_across_methods": {"eV": 0.24, "percent_of_their_mean": 19}, "zero-point_change_eV": -0.09, "rates": {"100 °C": {"prefactor_THz": 620.0, "log10_of_the_rate_per_second": {"r²SCAN": -1.6, "HSE06": -2.2, "DD-PBE0": -2.6, "HISS": -4.9, "HSE06, relaxed": -2.1}, "range_in_decades": 3.3, "H's_rate_over_D's": 1.8}, "250 °C": {"prefactor_THz": 390.0, "log10_of_the_rate_per_second": {"r²SCAN": 2.9, "HSE06": 2.5, "DD-PBE0": 2.2, "HISS": 0.6, "HSE06, relaxed": 2.5}, "range_in_decades": 2.3, "H's_rate_over_D's": 1.5}, "400 °C": {"prefactor_THz": 310.0, "log10_of_the_rate_per_second": {"r²SCAN": 5.4, "HSE06": 5.1, "DD-PBE0": 4.9, "HISS": 3.6, "HSE06, relaxed": 5.1}, "range_in_decades": 1.8, "H's_rate_over_D's": 1.4}}}, {"hop": "from H on metal to a hydroxyl", "saddles_on_the_way": 3, "H_moves_Å": [2.51], "film's_change": {"furthest_move": "O by 1.86 Å", "move_over_0.5_Å": "6 O, 1 Ga and 2 In", "bonds_broken": "6 In–O and 1 Ga–O", "bonds_made": "4 In–O and 1 Ga–O"}, "saddle": {"its_unstable_mode_moves_most": "H", "hydrogen": [{"nearest_O_Å": 1.505, "its_metals": "Ga at 1.79 Å (3 O), Ga at 2.01 Å (4 O)", "Bader_charge_e": -0.07}], "atoms_within_3.5_Å_of_the_moving_H_xyz": "H 0.00 0.00 0.00; O 0.58 -0.37 1.34; Ga 0.94 -0.63 -1.38; Ga -1.70 0.75 -0.77; O 1.07 -2.25 -0.42; O -1.96 1.38 0.95; O 2.62 -0.21 -0.68; O -2.66 -0.84 -0.33; Ga 2.26 -1.42 0.89; Ga 0.82 1.05 2.57; O 1.00 2.51 1.35; O -0.84 2.60 -1.39; Ga -0.18 -1.86 2.49; O -1.92 -1.34 2.52; O 1.17 -0.77 -3.20", "imaginary_wavenumber_cm⁻¹": 1234}, "end": {"hydrogen_is": "a hydroxyl", "hydrogen": [{"nearest_O_Å": 0.977, "next_O_Å": 1.98, "between_those_O_Å": 2.83, "nearest_O's_metals": "Ga at 1.91 Å (5 O), Ga at 2.12 Å (5 O), Ga at 2.13 Å (6 O)", "Bader_charge_e": 0.6}], "trapped_electrons": {"of_the_highest_filled_level": "Ga with 3 O has 20% (and gains 0.65 e), Ga with 4 O has 17% (and gains 0.57 e)", "closest_of_those_metals": "Ga–Ga at 2.69 Å, against 3.36 in the perfect film"}}, "end_over_the_start_eV": {"r²SCAN": 0.03, "HSE06": 0.03, "DD-PBE0": 0.08, "HISS": 0.3, "HSE06, relaxed": 0.01}, "barrier_eV": {"r²SCAN": 1.24, "HSE06": 1.4, "DD-PBE0": 1.48, "HISS": 1.81, "HSE06, relaxed": 1.37}, "barrier's_range_across_methods": {"eV": 0.56, "percent_of_their_mean": 39}, "zero-point_change_eV": -0.14, "rates": {"100 °C": {"prefactor_THz": 12000.0, "log10_of_the_rate_per_second": {"r²SCAN": -0.7, "HSE06": -2.8, "DD-PBE0": -3.9, "HISS": -8.3, "HSE06, relaxed": -2.4}, "range_in_decades": 7.6, "H's_rate_over_D's": 3.7}, "250 °C": {"prefactor_THz": 3000.0, "log10_of_the_rate_per_second": {"r²SCAN": 3.5, "HSE06": 2.0, "DD-PBE0": 1.2, "HISS": -1.9, "HSE06, relaxed": 2.3}, "range_in_decades": 5.4, "H's_rate_over_D's": 2.2}, "400 °C": {"prefactor_THz": 1700.0, "log10_of_the_rate_per_second": {"r²SCAN": 5.9, "HSE06": 4.8, "DD-PBE0": 4.2, "HISS": 1.7, "HSE06, relaxed": 5.0}, "range_in_decades": 4.2, "H's_rate_over_D's": 1.8}}, "notes": ["Its prefactor is unusually large, as the modes are much softer at the saddle. The harmonic rate may be too high, or another of its saddles may limit it."]}], "notes": ["The search ended while the defect was still finding lower forms, so few of this one's hops were tried."]}], "note_on_the_runs": "A run of rough relaxations has up to four, with the time of all and the steps of the longest.", "run_times": ["rough r²SCAN relaxations of a search, in our DFT code, 9 runs (180 atoms): 331 to 664 s each on 8 vCPUs (AMD EPYC).", "rough r²SCAN bands, with their saddles and descents, in our DFT code, 42 runs (180 atoms): 159 to 2,446 s each on 8 vCPUs (AMD EPYC, AMD EPYC 9755, Intel Xeon).", "rough r²SCAN relaxations of a search, in our DFT code, 9 runs (180 atoms): 734 to 1,411 s each on 4 vCPUs (AMD EPYC, AMD EPYC 9755).", "r²SCAN saddle search and single point, in our DFT code, 4 runs (180 atoms): 332 to 395 s each on 8 vCPUs (AMD EPYC, AMD EPYC 9755).", "single points in HSE06, DD-PBE0, HISS, with the search for lower states, in our DFT code, 6 runs (180 atoms): 39 to 64 s each on one H200.", "HSE06 saddle search and single point, in our DFT code, 3 runs (180 atoms): 29 to 31 s each on one H200.", "r²SCAN relaxation and single point, in our DFT code, 3 runs (180 atoms): 293 to 335 s each on 8 vCPUs (AMD EPYC).", "HSE06 relaxation and single point, in our DFT code, 3 runs (180 atoms): 22 to 26 s each on one H200.", "the whole cell's rough r²SCAN force constants, by finite differences, in our DFT code (180 atoms): 208 s on one H100.", "the whole cell's rough r²SCAN force constants, by finite differences, in our DFT code, 3 runs (180 atoms): 178 to 193 s each on one H200."]}